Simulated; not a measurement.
{"formula": "Ti2Zn5Si", "space_group": "Pbam", "property": "plasma frequency and Fermi velocity", "method": {"name": "r²SCAN", "program": "The DFT code and BoltzTraP2 26.3.1", "known_error": "In our tests on 28 metals, its plasma frequencies missed the measured ones by 13% in the median and were mostly too high, most of all in the magnets Fe and FeSn, at 1.7 and 2.6 times the measured."}, "notes": ["BoltzTraP2 interpolated the bands from 1053 irreducible k-points. The sums over the Fermi surface are at 300 K, without spin–orbit coupling. The plasma frequency is Drude's, unscreened. All electrons are taken to have one mean free path λ, which isn't calculated. Correlations that make electrons heavier are left out."], "values": {"plasma_frequency_eV": 3.74, "rms_fermi_velocity_1e5_m_per_s": 4.52, "resistivity_times_mean_free_path_1e-16_ohm_m2": 17.6, "lowest_plasma_frequency_eV": 3.34, "highest_plasma_frequency_eV": 4.42, "resistivity_times_mean_free_path_along_best_axis_1e-16_ohm_m2": 12.5, "resistivity_times_mean_free_path_along_worst_axis_1e-16_ohm_m2": 22.4}, "structure": {"cell": {"a": 5.495, "b": 10.989, "c": 3.78}, "sites": [["Ti", "4g", 0.2222, 0.3848, 0], ["Zn", "2b", 0, 0, 0.5], ["Zn", "4g", 0.2241, 0.1331, 0], ["Zn", "4h", 0.0224, 0.753, 0.5], ["Si", "2d", 0, 0.5, 0.5]], "relaxed_in": "r²SCAN", "starting_structure": "a guess, made by putting other elements into another crystal's structure, and relaxing or resizing it with learned potentials"}, "ground_state": {"method": "r²SCAN", "program": "dft", "energy_above_hull_meV_per_atom": 0, "magnetic_order": "none"}, "notes_on_the_results": {"notes": ["The plasma frequency is 4.42 eV along c, 3.37 along a and 3.34 along b, with a root mean square of 3.74. On their own k-mesh, these sums have 0.37 states per eV and atom at the Fermi level.", "The resistivity times λ is 12.5 × 10⁻¹⁶ Ω m² along c, 21.7 along a and 22.4 along b, with a harmonic mean of 17.6."]}, "run_times": {"this_property": ["r²SCAN single point with band energies, 7 runs (16 atoms, 210 k-points): from 12 s (bands at 70 k-points) to 47 s (bands at 1,053 k-points) on 16 vCPUs (AMD EPYC), summing to 2.9 min.", "BoltzTraP2, band interpolation and Boltzmann transport, 4 runs (16 atoms): from 6 s (8 bands, 70 irreducible k-points) to 12 s (9 bands, 1,053 irreducible k-points) on 4 vCPUs (AMD EPYC), summing to 33 s.", "Together these used 48 vCPU-minutes."]}}